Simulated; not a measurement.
{"title": "Ordered monolayers of R–SH (R = octyl) on bare Cu(111)", "method": "Plane-wave PAW DFT in VASP 6.6.1, at 0 K with no vibrations. rev-vdW-DF2 relaxed the structures, and r²SCAN+rVV10, optB88-vdW and BEEF-vdW are single points on those. The three vdW-DFs use VASP's recommended PAW datasets at 500 eV, and r²SCAN+rVV10 harder ones at 600 eV. The single points have real-space projectors, a dipole correction and on a metal a finer mesh of k-points than the relaxations. Smearing is Gaussian, of 0.15 eV on a metal and otherwise 0.03, and energies are extrapolated to none. At each density, rigid molecules with extended chains were packed from random starts, the learned potential PET-MAD-S with D3 relaxed and varied the best of those, and DFT relaxed the lowest few. The free molecule is the lowest of up to four conformers, with its chain extended.", "known_errors": "This kind of calculation missed our marks against measured monolayers, each of which was compared at its measured density, or else at the one with the lowest energy per molecule. For 33 layers the change of work function was off by 0.5 to 0.6 eV (69 to 87%, by the functional), mostly too negative, which is about as poor as guessing one value. Only 8 of those were measured from a clean face, and there rev-vdW-DF2 was off by 0.4 eV (56%). The tilts of 22 were off by 23° (109%), mostly too large. The thicknesses of 13 were off by 18%, and the densities of 18 by 19%, both mostly too small. The energies are unchecked. A second, harder search of 55 random layers found a packing over 0.1 eV lower for 3 of them, by up to 0.3 eV (16%). It moved their changes of work function, which depend strongly on the packing, by about 0.14 eV (12%) on average, and by up to 1.6 eV. Finer k-points moved 16 layers' energies by at most 0.02 eV (0.3% on average). The layer is a perfect crystal with at most three molecules in its cell, on a flat face. So small a cell can space the heads unevenly, which overstates a layer's crowding. A real layer has disordered chains, domains and pinholes, and may rebuild the face, as thiolates do on Cu, Ag and Au by binding adatoms. The search started from the stated form of the head, with acidic protons free to move, so another form may be lower. No barrier to forming the layer, or to its falling apart, was calculated. The energies leave out the entropy that a gas loses on binding, and any solvent, so they don't by themselves say which density forms. ", "face": {"name": "bare Cu(111)", "made": "The slab was cut from the bulk crystal, with 4 atomic layers. The lowest 2 are held at the bulk's places. It keeps the lattice constants of r²SCAN+rVV10, and was relaxed again in each layer's own cell."}, "molecule": {"formula": "C₈H₁₈S", "smiles": "SCCCCCCCC", "R": "octyl"}, "equation": "R–SH → RS* + ½ H₂", "notation": "* marks what is on the face, and a negative energy is downhill from the clean face and the gas. A tilt is from the face's normal, and the thickness runs from the clean face's highest atom to each molecule's highest, both other than H, and is averaged over the cell's molecules. The change of work function is that of the vacuum level over the face, against that under the slab.", "layers": [{"molecules_per_nm²": 5.21, "area_per_molecule_Å²": 19.2, "molecules_in_the_cell": 2, "k_points": "5×10", "energy_of_the_equation_per_molecule_eV": {"rev-vdW-DF2": -1.68, "r²SCAN+rVV10": -1.92, "optB88-vdW": -1.94, "BEEF-vdW": -1.11}, "energy_per_area_in_rev-vdW-DF2_eV_per_nm²": -8.8, "change_of_work_function_eV": {"rev-vdW-DF2": -1.4, "r²SCAN+rVV10": -1.45, "optB88-vdW": -1.3, "BEEF-vdW": -1.22}, "work_function_of_the_clean_slab_eV": {"rev-vdW-DF2": 5.07, "r²SCAN+rVV10": 4.95, "optB88-vdW": 5.08, "BEEF-vdW": 4.99}, "tilt_of_each_tail_degrees": [29, 29], "thickness_Å": 10.8, "gauche_bonds_within_the_cell's_tails": 0, "each_molecule's_bonds_to_the_face_Å": ["S–Cu 2.28, S–Cu 2.38, S–Cu 2.49", "S–Cu 2.27, S–Cu 2.29, S–Cu 2.70"], "packings_relaxed_with_the_potential": 80, "DFT's_other_packings_above_it_eV_per_molecule": [0.01, 0.05]}, {"molecules_per_nm²": 4.55, "area_per_molecule_Å²": 22.0, "molecules_in_the_cell": 1, "k_points": "8×9", "energy_of_the_equation_per_molecule_eV": {"rev-vdW-DF2": -1.71, "r²SCAN+rVV10": -1.91, "optB88-vdW": -1.96, "BEEF-vdW": -1.22}, "energy_per_area_in_rev-vdW-DF2_eV_per_nm²": -7.8, "change_of_work_function_eV": {"rev-vdW-DF2": -1.07, "r²SCAN+rVV10": -1.1, "optB88-vdW": -1.04, "BEEF-vdW": -0.9}, "work_function_of_the_clean_slab_eV": {"rev-vdW-DF2": 5.07, "r²SCAN+rVV10": 4.94, "optB88-vdW": 5.09, "BEEF-vdW": 4.97}, "tilt_of_each_tail_degrees": [37], "thickness_Å": 10.2, "gauche_bonds_within_the_cell's_tails": 0, "each_molecule's_bonds_to_the_face_Å": ["S–Cu 2.29, S–Cu 2.30"], "packings_relaxed_with_the_potential": 59, "DFT's_other_packings_above_it_eV_per_molecule": [0.01, 0.04]}, {"molecules_per_nm²": 3.64, "area_per_molecule_Å²": 27.4, "molecules_in_the_cell": 1, "k_points": "7×10", "energy_of_the_equation_per_molecule_eV": {"rev-vdW-DF2": -1.74, "r²SCAN+rVV10": -2.0, "optB88-vdW": -1.98, "BEEF-vdW": -1.15}, "energy_per_area_in_rev-vdW-DF2_eV_per_nm²": -6.3, "change_of_work_function_eV": {"rev-vdW-DF2": -1.03, "r²SCAN+rVV10": -1.05, "optB88-vdW": -1.05, "BEEF-vdW": -0.88}, "work_function_of_the_clean_slab_eV": {"rev-vdW-DF2": 5.07, "r²SCAN+rVV10": 4.95, "optB88-vdW": 5.08, "BEEF-vdW": 4.99}, "tilt_of_each_tail_degrees": [53], "thickness_Å": 8.2, "gauche_bonds_within_the_cell's_tails": 0, "each_molecule's_bonds_to_the_face_Å": ["S–Cu 2.28, S–Cu 2.29, S–Cu 2.87"], "packings_relaxed_with_the_potential": 58, "DFT's_other_packings_above_it_eV_per_molecule": [0.06, 0.09]}], "between_the_densities": {"molecules_per_nm²_with_the_lowest_energy_per_molecule": {"rev-vdW-DF2": 3.64, "r²SCAN+rVV10": 3.64, "optB88-vdW": 3.64, "BEEF-vdW": 4.55}, "one_density_is_within_0.05_eV_of_the_lowest_in_every_method": false, "energy_of_each_added_molecule_eV": {"from 3.64 to 4.55 per nm²": {"rev-vdW-DF2": -1.6, "r²SCAN+rVV10": -1.5, "optB88-vdW": -1.9, "BEEF-vdW": -1.5}, "from 4.55 to 5.21 per nm²": {"rev-vdW-DF2": -1.5, "r²SCAN+rVV10": -2.0, "optB88-vdW": -1.8, "BEEF-vdW": -0.3}}, "note": "An added molecule's energy is a small difference between two layers, which magnifies their errors several times."}, "structure_of_one_layer": {"molecules_per_nm²": 4.55, "cell_Å": [[-2.518, 4.36, 0.0], [-3.776, -2.18, 0.0], [0.0, 0.0, 36.0]], "atoms_Å": ["Cu -2.52 1.45 1.00 held", "Cu -1.26 0.73 3.06 held", "Cu 0.01 0.03 5.13", "Cu -5.00 1.50 7.14", "Cu -1.26 -0.73 1.00 held", "Cu -2.52 2.91 3.06 held", "Cu -1.24 2.18 5.14", "Cu -3.73 -0.70 7.32", "Cu -3.78 -0.73 1.00 held", "Cu -2.52 -1.45 3.06 held", "Cu -3.74 2.19 5.14", "Cu -2.50 1.50 7.30", "Cu -5.04 1.45 1.00 held", "Cu -3.78 0.73 3.06 held", "Cu -2.53 0.02 5.17", "Cu -1.23 -0.72 7.16", "S -1.25 1.39 9.21", "C -1.41 3.03 10.07", "C -0.67 3.09 11.40", "C -0.96 4.43 12.08", "C -0.27 4.61 13.44", "C -0.61 5.94 14.09", "C 0.04 6.16 15.46", "C -0.32 7.51 16.08", "C 0.30 7.74 17.46", "H -2.49 3.21 10.21", "H -1.03 3.83 9.40", "H 0.42 2.97 11.23", "H -0.99 2.26 12.05", "H -2.05 4.54 12.21", "H -0.66 5.26 11.41", "H 0.82 4.51 13.32", "H -0.57 3.78 14.11", "H -0.30 6.76 13.41", "H -1.71 6.03 14.19", "H -0.27 5.35 16.15", "H 1.14 6.08 15.37", "H -1.42 7.59 16.15", "H -0.01 8.32 15.39", "H 1.39 7.66 17.42", "H 0.04 8.73 17.86", "H -0.06 6.98 18.18"]}, "run_times": ["rev-vdW-DF2 relaxation of a molecule in VASP, with the learned potential PET-MAD-S choosing the steps, 2 runs (27 atoms): 268 to 273 s each on 32 vCPUs (AMD EPYC).", "single points of a molecule in VASP, in rev-vdW-DF2, optB88-vdW, BEEF-vdW (27 atoms): 271 s on 32 vCPUs (AMD EPYC).", "single points of a molecule in VASP, in r²SCAN+rVV10 (27 atoms): 659 s on 32 vCPUs (AMD EPYC).", "rev-vdW-DF2 relaxation of a molecule in VASP, with the learned potential PET-MAD-S choosing the steps (2 atoms): 160 s on 8 vCPUs (AMD EPYC).", "single points of a molecule in VASP, in rev-vdW-DF2, optB88-vdW, BEEF-vdW (2 atoms): 206 s on 8 vCPUs (AMD EPYC).", "single points of a molecule in VASP, in r²SCAN+rVV10 (2 atoms): 183 s on 8 vCPUs (AMD EPYC).", "search over packings with the learned potential PET-MAD-S and D3 (80 atoms): 313 s on 32 vCPUs (AMD EPYC).", "rev-vdW-DF2 relaxation in VASP, with the learned potential PET-MAD-S choosing the steps, 3 runs (80 atoms): 3,810 to 5,075 s each on 32 vCPUs (AMD EPYC).", "rev-vdW-DF2 relaxation in VASP, with the learned potential PET-MAD-S choosing the steps, 14 runs (16 to 46 atoms): 527 to 6,392 s each on 16 vCPUs (AMD EPYC, Intel Xeon).", "single points in VASP, in rev-vdW-DF2, optB88-vdW, BEEF-vdW (80 atoms): 2,208 s on 32 vCPUs (AMD EPYC).", "single points in VASP, in r²SCAN+rVV10, 6 runs (16 to 80 atoms): 620 to 2,984 s each on 32 vCPUs (AMD EPYC).", "single points in VASP, in rev-vdW-DF2, with spin (80 atoms): 1,047 s on 32 vCPUs (AMD EPYC).", "single points in VASP, in rev-vdW-DF2, optB88-vdW, BEEF-vdW, 7 runs (16 to 46 atoms): 1,169 to 5,416 s each on 16 vCPUs (AMD EPYC, Intel Xeon).", "search over packings with the learned potential PET-MAD-S and D3, 2 runs (42 to 46 atoms): 170 to 177 s each on 16 vCPUs (AMD EPYC).", "single points in VASP, in rev-vdW-DF2, with spin, 2 runs (42 to 46 atoms): 789 to 1,041 s each on 16 vCPUs (AMD EPYC)."]}